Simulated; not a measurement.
{"formula": "VPd6Au5", "space_group": "Immm", "property": "magnetic ground state among collinear orders", "method": {"name": "r²SCAN", "program": "dft", "known_error": "On metals of V to Ni other than oxides and halides in our tests, it told rightly whether a magnet has a net moment or is an antiferromagnet in 82 of 96, made strong magnets' net moments 14% too large on average, and gave moments to 13 of 22 that have no magnetic order. Its competing phases and elements may have used any of our builds. Put on one zero, their energies agreed within 0.13 meV per atom in nine of ten, but about one magnetic run in fifty ended in another state."}, "notes": ["The moments are spins alone, and a site's is that within a sphere whose radius is about 0.4 of its atom's shortest bond.", "The values with spin–orbit coupling rest on a further run, with no atom moved and the spins started along c. All the others leave it out.", "Plain r²SCAN's moments in the antiferromagnetic metals that we tested were about right where the measured ones are large, but 1 to 2 μB too high where those are about 2 μB or less. Plain r²SCAN also gives moments, small or large, to many metals that have no magnetic order."], "caution": "Some of these results are doubtful; see the notes after them.", "values": {"magnetic_order": "antiferromagnetic", "kind_of_order_is_decided_in_this_method": false, "net_moment_μB_per_formula_unit": 0.0, "site_moments_μB": {"V": [1.83, -1.83]}, "with_spin_orbit": {"sizes_of_spin_moments_μB": {"V": 1.84}}, "without_it_on_the_same_k_points": {"sizes_of_spin_moments_μB": {"V": 1.85}}, "list_of_orders": [{"order": "the ground state's order (spins opposed in none of the V–V pairs at 4.03 Å and half at 7.50 Å)", "energy_meV_per_magnetic_atom": -49}, {"order": "spins opposed in none of the V–V pairs at 4.03 Å and all at 7.50 Å", "energy_meV_per_magnetic_atom": -48}, {"order": "spins opposed in all of the V–V pairs at 4.03 Å and half at 7.50 Å", "energy_meV_per_magnetic_atom": -41}, {"order": "parallel spins", "energy_meV_per_magnetic_atom": 0}]}, "structure": {"cell": {"a": 4.052, "b": 7.758, "c": 12.126}, "sites": [["V", "2a", 0, 0, 0], ["Pd", "4h", 0, 0.2574, 0.5], ["Pd", "8l", 0, 0.2452, 0.1637], ["Au", "2d", 0.5, 0, 0.5], ["Au", "4i", 0, 0, 0.3337], ["Au", "4j", 0.5, 0, 0.1639]], "relaxed_in": "r²SCAN", "starting_structure": "a guess, made by putting other elements into another crystal's structure, and relaxing or resizing it with learned potentials"}, "ground_state": {"method": "r²SCAN", "program": "dft", "energy_above_hull_meV_per_atom": 0}, "notes_on_the_results": {"notes": ["By their coarse meshes of k-points, the list's energies can be several meV off.", "The magnetic order is undecided, since the states that were compared may fill their orbitals differently. The values are for the one that ends lowest. Spins are parallel out to 4.05 Å, and opposed in half of the V–V pairs at 7.48 Å and in all at 7.76 Å. The spins form alternating (011) layers, 6.5 Å apart.", "This is the lowest state found from five collinear starts. The list's distances and energies, per V, are from rougher runs with fewer k-points, on the structure relaxed from parallel spins. With the two compared states relaxed and with the full k-points, this state lies 59 meV per V below parallel spins. The list leaves out the state without moments, which lies at +255.", "Started afresh as the opposed orders were, parallel spins lie at −43 meV per V too, with another filling of the orbitals. So the differences from parallel spins in the list aren't couplings of the spins, and the order is in doubt."]}}